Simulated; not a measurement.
{"series": "Adsorption of single atoms on Si(111), with one CH₃ on each top Si atom", "what_changes": "the element", "about": "These values are gathered from the members' own records, and the series may have further members that aren't given here. A pair of members is compared in the methods that have both. The methods disagree on it if two put it in opposite orders, each by more than any stated margin, and it's otherwise too close to tell if one is within that margin. Signs are counted likewise. A percentage is null where the mean size is within the margin. Agreement between methods doesn't show that they're right.", "quantities": [{"quantity": "adsorption energy, in eV", "methods_and_checks": ["Plane-wave PAW DFT, with one adsorbate in a periodic slab's cell. A learned potential proposed the poses, r²SCAN+rVV10 relaxed the best, and the other functionals took its lowest structure, which they relaxed again on metals and left as it was elsewhere, so another form may be lower in them. Each value is for the lowest structure found in which the adsorbate stays whole, counted from the clean slab and the free adsorbate, and is negative for binding. A member that reacted in every start, or in effect in its lowest structure, is missing. Reactions weren't searched for and no barrier was calculated, so a member with no remark on a lower product may be only metastable too. Members can also differ in their cell, as each one's coverage shows, and unlike surfaces in their slab's thickness and in how fully they're ended."], "members": [{"member": "H", "note": "0.9 per nm²; H bonded to the surface's Si at 1.58 Å, with 1 Si–Si bond of the slab opened, reaching below the outermost atoms; the search also met a lower product of a reaction, at -1.66 eV in r²SCAN+rVV10; its class is unchecked against measurements; its own record has a doubt", "r²SCAN+rVV10": -0.48, "rev-vdW-DF2": -0.58, "RPBE-D3": -0.4, "HSE06-D3": -0.33}, {"member": "N", "note": "0.9 per nm²; N bonded to the surface's Si at 1.73 Å, with 1 Si–Si bond of the slab opened, reaching below the outermost atoms; its class is unchecked against measurements", "r²SCAN+rVV10": -3.81, "rev-vdW-DF2": -4.1, "RPBE-D3": -3.67, "HSE06-D3": -3.72, "ωB97M-V": -3.74}, {"member": "F", "note": "0.9 per nm²; F bonded to the surface's Si at 1.67 Å, with 1 Si–Si bond of the slab opened; its class is unchecked against measurements", "r²SCAN+rVV10": -2.96, "rev-vdW-DF2": -3.1, "RPBE-D3": -2.69, "HSE06-D3": -2.69, "ωB97M-V": -2.78}, {"member": "Cl", "note": "0.9 per nm²; no bond to the surface; its class is unchecked against measurements; its own record has a doubt", "r²SCAN+rVV10": -1.05, "rev-vdW-DF2": -1.2, "RPBE-D3": -1.15, "HSE06-D3": -0.72}], "agreement": {"margin": 0.05, "all methods": {"on_each_member's_sign": {"agree": 4, "disagree": 0}, "on_each_pair's_order": {"agree": 6, "disagree": 0}}, "rev-vdW-DF2 against r²SCAN+rVV10": {"on_each_member's_sign": {"agree": 4, "disagree": 0}, "on_each_pair's_order": {"agree": 6, "disagree": 0}, "mean_difference": -0.17, "mean_absolute_difference_as_percent_of_the_mean_size": 8.2, "mean_absolute_difference_in_changes_between_members_as_percent_of_their_mean_size": 4.9}, "RPBE-D3 against r²SCAN+rVV10": {"on_each_member's_sign": {"agree": 4, "disagree": 0}, "on_each_pair's_order": {"agree": 6, "disagree": 0}, "mean_difference": 0.0975, "mean_absolute_difference_as_percent_of_the_mean_size": 7.1, "mean_absolute_difference_in_changes_between_members_as_percent_of_their_mean_size": 9.8}, "HSE06-D3 against r²SCAN+rVV10": {"on_each_member's_sign": {"agree": 4, "disagree": 0}, "on_each_pair's_order": {"agree": 6, "disagree": 0}, "mean_difference": 0.21, "mean_absolute_difference_as_percent_of_the_mean_size": 10.1, "mean_absolute_difference_in_changes_between_members_as_percent_of_their_mean_size": 7.1}, "ωB97M-V against r²SCAN+rVV10": {"on_each_member's_sign": {"agree": 2, "disagree": 0}, "on_each_pair's_order": {"agree": 1, "disagree": 0}, "mean_difference": 0.125, "mean_absolute_difference_as_percent_of_the_mean_size": 3.7, "mean_absolute_difference_in_changes_between_members_as_percent_of_their_mean_size": 12.9}}}]}